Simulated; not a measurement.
{"series": "Interstitial C at the dislocations of Mo", "what_changes": "the dislocation", "about": "These values are gathered from the members' own records, and the series may have further members that aren't given here. A pair of members is compared in the methods that have both. The methods disagree on it if two put it in opposite orders, each by more than any stated margin, and it's otherwise too close to tell if one is within that margin. Signs are counted likewise. A percentage is null where the mean size is within the margin. Agreement between methods doesn't show that they're right.", "quantities": [{"quantity": "the binding energy at the best place found, in eV (positive for attraction)", "methods_and_checks": ["Plane-wave PAW DFT, on periodic arrays of dislocations 1 to 4 nm apart. PBEsol relaxed the structures, or RPBE those of Fe, Co and Ni, and the other methods are single points. This kind of calculation narrowly missed its check against measurements. r²SCAN gave 9 of 13 bindings within a factor of 1.5 (median error 18%), while H in Al, N in Fe, O in Ta and Ag in Al were 36 to 70% too weak. Differences between like cases had 13 of 16 signs right, but a median error of 53%, where 50% was allowed. That covers only the hosts Al, Fe, Ni, Cu, Ag, Ta and W."], "members": [{"member": "1/2⟨111⟩ edge dislocation", "PBEsol": 1.64, "r²SCAN": 1.69, "RPBE": 1.52}, {"member": "1/2⟨111⟩ screw dislocation", "PBEsol": 1.4, "r²SCAN": 1.34, "RPBE": 1.26}, {"member": "1/2⟨111⟩ 71° mixed dislocation", "PBEsol": 1.62, "r²SCAN": 1.5, "RPBE": 1.39}, {"member": "⟨100⟩ edge dislocation", "PBEsol": 2.57, "r²SCAN": 2.65, "RPBE": 2.41}], "agreement": {"margin": 0.03, "all methods": {"on_each_member's_sign": {"agree": 4, "disagree": 0}, "on_each_pair's_order": {"agree": 5, "disagree": 0, "too_close_to_tell": 1}}, "r²SCAN against PBEsol": {"on_each_member's_sign": {"agree": 4, "disagree": 0}, "on_each_pair's_order": {"agree": 5, "disagree": 0, "too_close_to_tell": 1}, "mean_difference": -0.0125, "mean_absolute_difference_as_percent_of_the_mean_size": 4.3, "mean_absolute_difference_in_changes_between_members_as_percent_of_their_mean_size": 20.1}, "RPBE against PBEsol": {"on_each_member's_sign": {"agree": 4, "disagree": 0}, "on_each_pair's_order": {"agree": 5, "disagree": 0, "too_close_to_tell": 1}, "mean_difference": -0.162, "mean_absolute_difference_as_percent_of_the_mean_size": 9.0, "mean_absolute_difference_in_changes_between_members_as_percent_of_their_mean_size": 9.9}}}]}